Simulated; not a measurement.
{"formula": "Ca3DySb3", "space_group": "Cc", "property": "Bader charges", "method": {"name": "r²SCAN+rVV10, with Bader's analysis of the density", "program": "our DFT code", "known_error": "In our tests on ten compounds of lanthanides with 4f in the core, our DFT code's charge on the lanthanide was 0.03 to 0.08 e higher than VASP's, and no other element's differed by more."}, "notes": ["A Bader charge is not an oxidation state: in a salt it's usually smaller, and in an alloy it also counts how the atoms share the space.", "Our own script averages the atoms' charges, and gives any maximum of the density on a bond between two like atoms of a non-metal or metalloid to those atoms.", "The values leave out spin–orbit coupling.", "The remaining notes are on the crystal's structure and ground state.", "Dy is calculated as trivalent, with its 4f electrons held in the core, so their moment and levels are left out. Its PAW file is pslibrary's, regenerated with an added f projector that was set by agreement with VASP.", "Without spin–orbit coupling, a narrow gap in r²SCAN+rVV10 of a compound of Sb, Te, Hg or Tl can be too wide as well as too narrow.", "With spin–orbit coupling a gap in r²SCAN+rVV10 is usually too narrow, so it needn't be nearer the real one than the gap without.", "The ground state's values with spin–orbit coupling are our DFT code's without it, plus the changes that VASP finds in r²SCAN, since our DFT code can't add it with our PAW files that hold 4f electrons in the core."], "caution": "The crystal's structure or ground state is in some doubt; see the notes after the results.", "structure": {"cell": {"a": 9.366, "b": 13.152, "c": 8.132, "beta": 125.08}, "sites": [["Ca", "4a", 0, 0.0006, 0], ["Ca", "4a", 0.1003, 0.2482, 0.2124], ["Ca", "4a", 0.3142, 0.1791, 0.8474], ["Dy", "4a", 0.0683, 0.4266, 0.8527], ["Sb", "4a", 0.2414, 0.3806, 0.6034], ["Sb", "4a", 0.318, 0.0603, 0.4827], ["Sb", "4a", 0.4272, 0.3102, 0.2231]], "relaxed_in": "r²SCAN+rVV10", "starting_structure": "a guess, made by putting other elements into another crystal's structure, and relaxing or resizing it with learned potentials"}, "values": {"mean_charges_e": {"Ca": 1.38, "Dy": 1.6, "Sb": -1.91}, "mean_basin_volumes_Å3": {"Ca": 15.1, "Dy": 19.4, "Sb": 46.8}}, "ground_state": {"method": "r²SCAN+rVV10", "program": "our DFT code", "energy_above_hull_meV_per_atom": 0, "magnetic_order_without_4f_moments": "none"}, "notes_on_the_results": {"notes": ["The remaining notes are on the crystal's structure and ground state.", "The ground state's band edges weren't searched for again with spin–orbit coupling, so its gap with that may be too wide."]}, "run_times": {"this_property": ["Our DFT code, r²SCAN+rVV10 single point with Bader charges (14 atoms, 96 k-points): 26 s on 16 vCPUs (Intel Xeon)."]}}